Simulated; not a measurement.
{"formula": "Y4NiAl", "space_group": "F-43m", "property": "orbital make-up of the electronic states", "method": {"name": "r²SCAN, with Löwdin's projections of the states", "program": "our DFT code", "known_error": "In our tests on 61 crystals, our DFT code and VASP agreed within 0.05 eV on a centre and 1 point on a share nine times in ten, but another choice of orbitals often changes a share by 10 to 60% of itself, and typically moves a centre by 0.1 eV, or by 0.3 for an early metal's d and 0.7 for a metal's p."}, "notes": ["Our DFT code projects the states on free atoms' orbitals, made orthogonal by Löwdin's method, and our own script averages over energy, so counts and shares are approximate.", "A shell's centre is the mean energy of the middle 80% of its filled states, over all its element's atoms, and its marks are the means around their 10% and 90% points. Its count includes its share of the bonds, so a formally empty shell has one too.", "Energies are from the Fermi level, and states are counted down to −12 eV, or −17 for Y 4d and Al 3p. A shell may have gaps between its marks, so its centre is a mean and needn't be a level. Weight in a distant band can pull a mark far out, and the centre too.", "Densities of states are of both spins, and are converged to about 5%, except beside narrow peaks and in dips. Those at the Fermi level are averaged over about 0.1 eV, so beside a steep edge they take in its tail.", "The rest of the states lies in shells that aren't named, such as most elements' outer s, or in no orbital, as between the atoms. Most metals' empty p shells aren't projected on, so their neighbours' counts and shares take in part of that weight.", "The d shell of Y is wide enough to take in part of the neighbours' states, so its weight in the filled states and at the Fermi level can be too high."], "values": {"filled_shells": {"Y 4d": {"electrons_per_atom": 2.1, "centre_eV": -1.44, "lower_mark_eV": -3.2, "upper_mark_eV": -0.3}, "Ni 3d": {"electrons_per_atom": 8.9, "centre_eV": -2.1, "lower_mark_eV": -2.5, "upper_mark_eV": -1.6}, "Al 3p": {"electrons_per_atom": 2.4, "centre_eV": -2.17, "lower_mark_eV": -5.2, "upper_mark_eV": -0.5}}, "states_at_the_fermi_level_per_eV_per_atom": 1.01, "mean_states_per_eV_per_atom_in_ranges_from_the_fermi_level": {"−1.5 to 0 eV": 0.78, "−0.3 to 0 eV": 0.68, "0 to 0.3 eV": 1.06, "0 to 1.5 eV": 1.0}, "shares_at_the_fermi_level_percent": {"Y 4d": 69, "Al 3p": 7, "Ni 3d": 6, "the rest": 17}, "states_at_the_fermi_level_per_eV_per_atom_of_its_element": {"Y 4d": 1.05, "Ni 3d": 0.39, "Al 3p": 0.43}}, "structure": {"cell": {"a": 13.428}, "sites": [["Y", "16e", 0.1006, 0.1006, 0.1006], ["Y", "24f", 0.3129, 0, 0], ["Y", "24g", 0.5589, 0.25, 0.25], ["Ni", "16e", 0.8927, 0.8927, 0.8927], ["Al", "16e", 0.3272, 0.3272, 0.3272]], "relaxed_in": "r²SCAN", "starting_structure": "a guess, made by putting other elements into another crystal's structure, and relaxing or resizing it with learned potentials"}, "ground_state": {"method": "r²SCAN", "program": "our DFT code", "energy_above_hull_meV_per_atom": 0, "magnetic_order": "none"}, "notes_on_the_results": {"notes": ["Within 1.5 eV of the Fermi level the density of states, per eV and atom and averaged over about 0.1 eV, is highest (1.57) at +0.75 eV. It stays above half of that from +0.63 to +0.93 eV. Within 1.5 eV of the Fermi level it is lowest (0.45) at −1.20 eV."]}, "run_times": {"this_property": ["Our DFT code, r²SCAN single point with density of states (24 atoms, 5×5×5 k-mesh, 9×9×9 k-mesh for the density of states): 2.1 min on 16 vCPUs (Intel Xeon)."]}}